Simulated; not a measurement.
{"film": "amorphous InGaZnO₄ of low density (5.24 g/cm³)", "defect": "one added O", "series": "Added O atoms in amorphous InGaZnO₄ of low density (5.24 g/cm³), from site to site", "method": "Plane-wave PAW DFT in our DFT code, at the one k-point (¼, ¼, ¼) and at the film's own fixed lattice. r²SCAN found the structures, with the middle of a smooth cutoff at 330 eV in the searches and then at 540 eV. HSE06, DD-PBE0 and HISS are single points at those structures, at 510 eV. DD-PBE0 has 1/ε∞ = 0.307 of exact exchange, by the film's calculated ε∞, and HISS is a double range-separated hybrid. An even number of electrons was relaxed without spin, and then tested for a lower magnetic state in r²SCAN, but in the hybrids only at a peroxide's saddles with a narrow gap. \"HSE06, relaxed\" is no single point, but has each structure converged again in HSE06. At each charge DFT relaxed starting structures about the site. Where a first round of those gave a form of the wanted sort, with an even number of electrons, a learned potential proposed more. The lowest form of that sort was taken, which needn't be the lowest in the cell. Where hops were searched, it then settled, step by step, into any lower minimum that it reaches with its charge kept, either over less than 0.2 eV or, if that minimum is no hop away, by a way no higher than its lowest hop. The film wasn't annealed about it. At −2 the added O is an oxide ion like the rest, and is taken to be the one that is left over when all O are matched to the perfect film's sites by the least movement. At 0 two O are bonded, as a peroxide. The first starts lay within about 3.5 Å of the chosen O, and were followed wherever they relaxed to. The charge −1, which has one hole within 4.2 Å of the added O, was searched from their forms. A single hole counts as trapped if two atoms have at least 0.45 of its spin in r²SCAN, by Hirshfeld's moments. r²SCAN tends to spread a hole, and to distort the film too little about it. It may find none where a hybrid would, and the hybrids' single points may bind one too weakly. That, or a missed form, would make the correlation energy U too low. So a hole was also relaxed in HSE06 directly, with the metals pushed back from one O near the defect, and the spin set there. It began from r²SCAN's lowest minimum, or from the form with no hole, and r²SCAN's starts may include its result. In \"HSE06, relaxed\", levels and comparisons between sites take the lower of the two forms, unless that hole went over 4.2 Å away. Where it's over 0.1 eV the lower, those comparisons leave out the other methods' values that involve this charge, as a film's means always do. They leave out those values in every method where HSE06's hole didn't stay at the defect, and r²SCAN's lies over 0.2 eV above one that spread or went elsewhere. A hop moves the defect by over 1.5 Å, or changes which anions are bonded to each other. It keeps its charge all the way, and in r²SCAN has a barrier back of at least 0.15 eV. Ways on which the charge leaves for a band weren't aimed at, and don't count. An oxide ion often moves by pushing on the next, so any O within 3 Å of it may make that move. But where the spare's own place moves no more than 1.5 Å, it's called a rearrangement, and isn't ranked among the ion's hops. A peroxide's paths were searched without spin, so a lower one on which its two holes part would be missed. A hop's barrier is r²SCAN's highest saddle over the start, with no zero-point energy or correction for images. Where it has several, those within 0.1 eV of that one were tested too, and some lower ones, as where its prefactor is large. So was every saddle at which a peroxide's bond is over 1.6 Å long, or shared with a third O, as the hybrids raise those. Its rate adds the waiting time over any of them that lengthens the wait by a quarter or more in some method. An untested one may still be the slowest. A rate is along that one way, and counts no time in any minimum but the start. A hop's end may fall further. A single hop may be undone, so these aren't the activation energies of diffusion. Climbing-image nudged elastic bands (NEBs) ran towards the likeliest neighbouring minima. A saddle was sought at each hump, and any that converged was relaxed down both sides, until saddles, or NEBs with no hump, joined the two ends, or a few rounds had run. The lowest hops found are given, with each sort of end in turn. Rates are from harmonic transition-state theory with quantum modes and no thermal expansion, times Skodje and Truhlar's tunnelling factor for a parabolic barrier. A prefactor is one saddle's rate divided by exp(−barrier/kT), so it includes the zero-point energy, which the barrier leaves out. Every method's rate has r²SCAN's prefactor, in which any other mode within 15 cm⁻¹ of zero counts as 15. The modes are the whole cell's, at the lower cutoff. Structures and charges are r²SCAN's. A way that was still unjoined after a few rounds of NEBs was dropped, unless those put it under every joined hop, in which case more were run. In, Ga and Zn count as bonded to O, F or N within 2.65, 2.35 and 2.5 Å, and to Cl within 0.35 more. Two anions are bonded within 2.1 Å, or 2.3 with Cl. A metal's count of O leaves out an added O₂. Its bond to O is broken or made if it passes that length by 0.15 Å on both sides.", "film's_making": "The film is modelled by 8 cubic, periodic and stoichiometric cells of 168 atoms, with no surface and no hydrogen of their own. A learned potential cooled each from a melt, at 10 K/ps from 1,900 to 700 K, in a swollen box that it then released, which left it less dense, with wider voids. r²SCAN relaxed the cells to zero pressure, though a cube keeps a shear stress of about 1 GPa, and aged them: it put a vacancy (neutral, and +2) or a proton at each O, or a hydride beside each metal atom, relaxed, undid that and relaxed again, and kept any form that was over 0.04 eV lower with no O–O or metal–metal bond. A wider search can still find lower ones. A sputtered or ALD film isn't made so, and its structure may differ.", "known_errors": "At 14 sites of seven such defects in two compositions, r²SCAN's search was repeated with about twice the starts and paths. Two, of F and Cl in an O's place, found lower starts and hadn't ended. Of the others' 14 lowest barriers, eight stayed within 0.05 eV, and six fell, by 3 to 23%, so a lower hop is often missed. Converged again in cells four times as large, in r²SCAN at the lower cutoff, 13 barriers moved by 0.06 eV (root mean square; 4% of their mean), and one of them by about 20%. Another, which moves 26 atoms, didn't converge there. At the same structures, 94 r²SCAN barriers, none of them O₂'s, differed in VASP by 0.05 eV (root mean square; 4% of their mean), and the oxide ion's by 9%. Against the RPA at the same structures, 131 barriers of F, Cl, N₂ and the oxide ion differed by 8% in r²SCAN, 4% in HSE06, 5% in DD-PBE0 and 14% in HISS (root mean squares, over their mean of 1.3 eV). But 31 of a peroxide were on average 5% under the RPA's in r²SCAN, and 28% over it in HSE06, 33% in DD-PBE0 and 55% in HISS. These defects' prefactors weren't tested, and nor was the harmonic approximation.", "lab_check": "We know of no measured barrier or rate that is surely this defect's, so these values are unchecked.", "cell": {"atoms": "In24 Ga24 Zn24 O96", "side_Å": 13.5, "film's_density_g/cm³": 5.24}, "site": "cell 4, site 93, an O that was chosen at random, apart from its cell's others", "charges": [{"charge": "−2", "start": {"it_is": "an oxide ion", "its_anions": [{"atom": "O", "its_metals_(and_how_many_O_each_has)": "Zn at 1.98 Å (5 O), Zn at 2.06 Å (4 O), Zn at 2.08 Å (4 O), In at 2.19 Å (6 O)", "Bader_charge_e": -1.27}]}, "other_charges'_lowest_forms,_with_electrons_at_the_conduction_edge": {"0": {"away_Å": 2.2, "over_this_start,_with_that_move_but_no_barrier_eV": {"r²SCAN": 1.73, "HSE06": 2.05, "DD-PBE0": 3.12, "HISS": 2.84, "HSE06, relaxed": 2.1}}, "−1": {"away_Å": 0.5, "over_this_start,_with_that_move_but_no_barrier_eV": {"r²SCAN": 0.9, "HSE06": 1.28, "DD-PBE0": 1.8, "HISS": 1.62, "HSE06, relaxed": 1.31}}}, "search": "47 relaxations at neighbouring places, 48 NEBs and 41 saddles, some of which may be the same", "hops": [{"hop": "the spare oxide ion moves on", "the_spare's_place_moves,_whichever_O_takes_it,_by_Å": 2.01, "saddles_on_the_way": 6, "film's_change": {"furthest_move": "O by 2.01 Å", "move_over_0.5_Å": "9 O, 4 Zn, 1 Ga and 2 In", "bonds_broken": "4 In–O and 2 Zn–O", "bonds_made": "4 In–O, 3 Ga–O and 3 Zn–O"}, "saddle": {"its_unstable_mode_moves_most": "O", "moving_O's_metals": "Zn at 1.94 Å (4 O), In at 2.06 Å (6 O)", "atoms_within_3.5_Å_of_the_moving_O_xyz": "O 0.00 0.00 0.00; Zn -1.36 -0.57 1.26; In 1.41 0.89 1.21; Zn 0.89 -1.62 -1.83; In -1.44 2.16 -0.66; O -2.58 0.88 0.63; O -0.89 -1.23 -2.63; O 0.10 3.02 0.50; O 2.56 -0.81 -1.67; O 1.55 -0.87 2.70; O 2.56 2.04 -0.19; O -2.40 -2.10 0.77; Ga -0.72 0.57 -3.22; O 0.99 1.17 -2.98; O 0.58 1.82 2.93", "imaginary_wavenumber_cm⁻¹": 82}, "end": {"it_is": "an oxide ion", "its_anions": [{"atom": "O", "its_metals_(and_how_many_O_each_has)": "Zn at 1.98 Å (5 O), Zn at 1.98 Å (4 O), Zn at 2.00 Å (4 O), In at 2.17 Å (6 O)", "Bader_charge_e": -1.27}]}, "end_over_the_start_eV": {"r²SCAN": 0.45, "HSE06": 0.54, "DD-PBE0": 0.61, "HISS": 0.82, "HSE06, relaxed": 0.58}, "barrier_eV": {"r²SCAN": 0.8, "HSE06": 0.86, "DD-PBE0": 0.88, "HISS": 0.97, "HSE06, relaxed": 0.88}, "barrier's_range_across_methods": {"eV": 0.17, "percent_of_their_mean": 19}, "zero-point_change_eV": -0.02, "other_saddles_that_slow_it": [{"over_r²SCAN's_highest_eV": {"r²SCAN": -0.07, "HSE06": -0.08, "DD-PBE0": -0.09, "HISS": -0.13}, "imaginary_wavenumber_cm⁻¹": 79, "zero-point_change_eV": -0.02, "prefactor_THz": {"100 °C": 4.0, "250 °C": 3.9, "400 °C": 3.9}}], "rates": {"100 °C": {"prefactor_THz": 4.8, "log10_of_the_rate_per_second": {"r²SCAN": 1.9, "HSE06": 1.0, "DD-PBE0": 0.8, "HISS": -0.4, "HSE06, relaxed": 0.7}, "range_in_decades": 2.3}, "250 °C": {"prefactor_THz": 4.6, "log10_of_the_rate_per_second": {"r²SCAN": 4.9, "HSE06": 4.3, "DD-PBE0": 4.1, "HISS": 3.3, "HSE06, relaxed": 4.1}, "range_in_decades": 1.6}, "400 °C": {"prefactor_THz": 4.5, "log10_of_the_rate_per_second": {"r²SCAN": 6.6, "HSE06": 6.1, "DD-PBE0": 6.0, "HISS": 5.4, "HSE06, relaxed": 5.9}, "range_in_decades": 1.2}}, "notes": ["Its rates count the other saddle given too, while the barrier and the prefactor beside them are those of r²SCAN's highest alone. A height over it is from single points at both saddles, as the search left them, with spin tested only at a narrow gap. Relaxed HSE06 takes HSE06's.", "Much of the cell rearranges on the way, so its barrier and prefactor may depend strongly on the cell's size."]}, {"hop": "the spare oxide ion moves on", "the_spare's_place_moves,_whichever_O_takes_it,_by_Å": 3.2, "saddles_on_the_way": 1, "film's_change": {"furthest_move": "O by 1.52 Å", "move_over_0.5_Å": "3 O and 2 Zn", "bonds_broken": "4 Zn–O", "bonds_made": "1 Ga–O and 3 Zn–O"}, "saddle": {"its_unstable_mode_moves_most": "Zn", "moving_O's_metals": "Zn at 2.06 Å (4 O), Zn at 2.07 Å (5 O), In at 2.09 Å (6 O)", "atoms_within_3.5_Å_of_the_moving_O_xyz": "O 0.00 0.00 0.00; Zn 0.25 2.01 0.37; Zn -1.66 -0.05 1.22; In 1.48 -0.57 1.36; Zn -0.04 -1.85 -1.95; O -0.39 -0.27 2.75; O 2.16 1.85 1.09; O -1.54 2.62 -0.21; O 3.00 -0.74 -0.48; O -3.22 0.03 -0.07; O -1.37 -0.49 -2.97; O -2.03 -2.19 1.50", "imaginary_wavenumber_cm⁻¹": 59}, "end": {"it_is": "an oxide ion", "its_anions": [{"atom": "O", "its_metals_(and_how_many_O_each_has)": "Ga at 1.98 Å (5 O), Zn at 2.03 Å (5 O), In at 2.25 Å (6 O), In at 2.37 Å (6 O)", "Bader_charge_e": -1.31}]}, "end_over_the_start_eV": {"r²SCAN": 0.81, "HSE06": 0.93, "DD-PBE0": 1.03, "HISS": 1.22, "HSE06, relaxed": 0.96}, "barrier_eV": {"r²SCAN": 1.04, "HSE06": 1.14, "DD-PBE0": 1.25, "HISS": 1.44, "HSE06, relaxed": 1.17}, "barrier's_range_across_methods": {"eV": 0.39, "percent_of_their_mean": 33}, "zero-point_change_eV": -0.08, "rates": {"100 °C": {"prefactor_THz": 160.0, "log10_of_the_rate_per_second": {"r²SCAN": 0.1, "HSE06": -1.2, "DD-PBE0": -2.7, "HISS": -5.2, "HSE06, relaxed": -1.6}, "range_in_decades": 5.3}, "250 °C": {"prefactor_THz": 110.0, "log10_of_the_rate_per_second": {"r²SCAN": 4.0, "HSE06": 3.1, "DD-PBE0": 2.0, "HISS": 0.2, "HSE06, relaxed": 2.8}, "range_in_decades": 3.8}, "400 °C": {"prefactor_THz": 97.0, "log10_of_the_rate_per_second": {"r²SCAN": 6.2, "HSE06": 5.5, "DD-PBE0": 4.6, "HISS": 3.2, "HSE06, relaxed": 5.2}, "range_in_decades": 2.9}}}], "barriers_of_the_other_hops_that_were_found,_in_r²SCAN_at_the_lower_cutoff_eV": [1.14, 1.31, 1.32, 1.43, 1.54, 1.89, 2.04], "notes": ["The search also has a saddle that r²SCAN converged from a structure to which HSE06 had carried a higher one.", "While its hops were searched, it settled 0.16 eV under the first search's lowest form, in r²SCAN, and they start from there."]}, {"charge": "0", "start": {"it_is": "a peroxide ion", "bonds": ["O–O at 1.490 Å"], "its_anions": [{"atom": "O", "its_metals_(and_how_many_O_each_has)": "Ga at 1.94 Å (4 O), Ga at 1.97 Å (4 O)", "Bader_charge_e": -0.78}, {"atom": "O", "its_metals_(and_how_many_O_each_has)": "Zn at 1.97 Å (4 O), In at 2.34 Å (6 O)", "Bader_charge_e": -0.64}]}, "other_charges'_lowest_forms,_with_electrons_at_the_conduction_edge": {"−1": {"away_Å": 1.6, "over_this_start,_with_that_move_but_no_barrier_eV": {"r²SCAN": -0.83, "HSE06": -0.76, "DD-PBE0": -1.32, "HISS": -1.22, "HSE06, relaxed": -0.79}}, "−2": {"away_Å": 2.2, "over_this_start,_with_that_move_but_no_barrier_eV": {"r²SCAN": -1.73, "HSE06": -2.05, "DD-PBE0": -3.12, "HISS": -2.84, "HSE06, relaxed": -2.1}}}, "search": "36 relaxations at neighbouring places, 20 NEBs and 27 saddles, some of which may be the same", "hops": [{"hop": "the O–O bond passes to another pair of O", "saddles_on_the_way": 1, "film's_change": {"furthest_move": "O by 1.52 Å", "move_over_0.5_Å": "2 O", "bonds_made": "2 Zn–O"}, "saddle": {"its_unstable_mode_moves_most": "O", "bonds": ["O–O at 1.976 Å", "O–O at 2.043 Å"], "its_anions": [{"atom": "O", "its_metals_(and_how_many_O_each_has)": "Ga at 1.87 Å (4 O), Ga at 1.90 Å (4 O), Zn at 2.47 Å (5 O)", "Bader_charge_e": -1.07}, {"atom": "O", "its_metals_(and_how_many_O_each_has)": "Zn at 1.93 Å (4 O), Zn at 2.02 Å (4 O), In at 2.12 Å (6 O)", "Bader_charge_e": -1.04}, {"atom": "O", "its_metals_(and_how_many_O_each_has)": "Zn at 1.94 Å (5 O), In at 2.21 Å (6 O)", "Bader_charge_e": -0.64}], "moving_O's_metals": "Zn at 1.94 Å (5 O), In at 2.21 Å (6 O)", "atoms_within_3.5_Å_of_the_moving_O_xyz": "O 0.00 0.00 0.00; Zn -0.91 -0.36 -1.67; O 1.00 -1.56 -0.68; O -0.71 1.75 0.78; In 1.16 1.10 1.52; O 2.65 0.84 -0.08; Ga 2.75 -0.90 -0.67; O -2.11 -1.80 -1.23; O -0.03 -0.15 3.07; Zn -2.33 -2.10 0.63; Zn -2.39 1.38 1.65; O -0.57 -2.97 1.13; Ga 0.29 -3.30 -0.43; O -2.69 -0.65 1.92", "imaginary_wavenumber_cm⁻¹": 323}, "end": {"it_is": "a peroxide ion", "bonds": ["O–O at 1.486 Å"], "its_anions": [{"atom": "O", "its_metals_(and_how_many_O_each_has)": "Zn at 2.05 Å (5 O), In at 2.11 Å (5 O)", "Bader_charge_e": -0.68}, {"atom": "O", "its_metals_(and_how_many_O_each_has)": "Zn at 1.96 Å (4 O), Zn at 2.03 Å (6 O)", "Bader_charge_e": -0.7}]}, "end_over_the_start_eV": {"r²SCAN": -0.17, "HSE06": -0.18, "DD-PBE0": -0.18, "HISS": -0.15, "HSE06, relaxed": -0.17}, "barrier_eV": {"r²SCAN": 0.69, "HSE06": 1.1, "DD-PBE0": 1.21, "HISS": 1.39, "HSE06, relaxed": 1.1}, "barrier's_range_across_methods": {"eV": 0.7, "percent_of_their_mean": 64}, "zero-point_change_eV": -0.04, "rates": {"100 °C": {"prefactor_THz": 15.0, "log10_of_the_rate_per_second": {"r²SCAN": 3.8, "HSE06": -1.6, "DD-PBE0": -3.2, "HISS": -5.6, "HSE06, relaxed": -1.7}, "range_in_decades": 9.4}, "250 °C": {"prefactor_THz": 12.0, "log10_of_the_rate_per_second": {"r²SCAN": 6.4, "HSE06": 2.5, "DD-PBE0": 1.4, "HISS": -0.3, "HSE06, relaxed": 2.5}, "range_in_decades": 6.7}, "400 °C": {"prefactor_THz": 11.0, "log10_of_the_rate_per_second": {"r²SCAN": 7.9, "HSE06": 4.9, "DD-PBE0": 4.0, "HISS": 2.6, "HSE06, relaxed": 4.8}, "range_in_decades": 5.2}}}], "barriers_of_the_other_hops_that_were_found,_in_r²SCAN_at_the_lower_cutoff_eV": [1.36, 1.51, 1.76, 1.91, 2.54], "notes": ["r²SCAN's search also met a minimum 0.17 eV under the start, with the defect 3.0 Å away and 2 of the atoms moved by over 0.5 Å.", "In r²SCAN, HSE06, DD-PBE0, HISS and relaxed HSE06, another charge's lowest form lies under the top of every hop that was found, so it may sooner change its charge in a film that has free electrons. Doing so in place may take more."]}], "note_on_the_runs": "A run of rough relaxations has up to four, with the time of all and the steps of the longest.", "run_times": ["rough r²SCAN relaxations of a search, in our DFT code, 22 runs (169 atoms): 447 to 2,422 s each on 4 vCPUs (AMD EPYC, AMD EPYC 9755, Intel Xeon).", "rough r²SCAN bands, with their saddles and descents, in our DFT code, 68 runs (169 atoms): 223 to 6,238 s each on 4 vCPUs (AMD EPYC, AMD EPYC 9755, Intel Xeon).", "r²SCAN saddle search and single point, in our DFT code, 4 runs (169 atoms): 351 to 503 s each on 8 vCPUs (AMD EPYC, AMD EPYC 9755, Intel Xeon).", "HSE06 saddle search and single point, in our DFT code, 4 runs (169 atoms): 33 to 77 s each on one H100.", "a rough r²SCAN saddle and its descents, in our DFT code (169 atoms): 913 s on 4 vCPUs (Intel Xeon).", "single points in HSE06, DD-PBE0, HISS, with the search for lower states, in our DFT code, 6 runs (169 atoms): 39 to 57 s each on one H100.", "r²SCAN relaxation and single point, in our DFT code, 3 runs (169 atoms): 275 to 356 s each on 8 vCPUs (AMD EPYC 9755, Intel Xeon).", "HSE06 relaxation and single point, in our DFT code, 3 runs (169 atoms): 22 to 33 s each on one H100.", "the whole cell's rough r²SCAN force constants, by finite differences, in our DFT code, 7 runs (169 atoms): 176 to 229 s each on one H100.", "single points in r²SCAN, HSE06, DD-PBE0, HISS, with the search for lower states, in our DFT code, 3 runs (169 atoms): 41 to 52 s each on one H100."]}